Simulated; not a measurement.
{"reaction": "SiH(N(CH3)2)3 + HCl → SiCl(N(CH3)2)3 + H2", "what": "Protolysis in the gas: the Cl of HCl takes the place of H on Si, and that leaves with its H.", "about": "One reaction of two uncharged molecules in the gas. The first is a precursor for atomic layer or chemical vapour deposition, a fragment of one or the product of its earlier exchanges, and the other a co-reactant, etchant, by-product or radical that it may meet. Such reactions run where doses overlap, and are only analogues of those on a surface. The reaction was listed by rule, so the same pair may react faster in another way, and its molecules may never have been made. Each is taken as a monomer, though some, such as BH3 and many of Al's, dimerise. Formulas show which atoms are joined, and no multiple bonds.", "method": {"program": "PySCF 2.15.1, in Gaussian basis sets with density fitting. Elements beyond Kr have scalar-relativistic core potentials, and lighter ones no relativity.", "search": "The learned potential OrbMol-v2 searched each molecule's shapes, conformers and spins. It sought the path from random guesses with the bonds half made, and by drawing the free molecules together, and followed each saddle down on both sides. Isomers of one complex are taken to interconvert freely.", "structures": "The lowest few forms of each molecule and the lowest path's saddles were relaxed in ωB97X-D3(BJ), in def2-TZVP with def2-SVP on C and H. So were that path's intermediates, and the reactants' complex and the deepest one where the potential binds them by over 34 kJ/mol, in one whole spin. That functional also gave the harmonic vibrations (by finite differences), the dipoles, the Mayer bond orders and the Hirshfeld charges, whose free atoms are spherical, spin-restricted Hartree–Fock ones.", "energies": "Single points on those structures in def2-TZVPD, with no counterpoise correction. ωB97M-V is the main method, and each molecule has the spin that is lowest in it. Open shells are unrestricted, and so is a singlet saddle, pair's complex or molecule with a partly filled d shell, where ωB97X-D3(BJ) finds that lower. Those states were tested for stability only in that functional, from which the others start. The d⁰ molecules of Cr, Ru and Os were tested too, unless a doubt says otherwise, but are taken as open shells only where all four functionals prefer that by 8 kJ/mol or more, since exact exchange favours it. Other singlet molecules are restricted and untested. r²SCAN has no exact exchange, and usually puts barriers too low. Spin–orbit coupling is left out, but for the levels of free O, OH and halogen atoms, which are from separate first-order PBE0 runs in our DFT code.", "thermal_terms": "Ideal gases at 1 bar, of rigid rotors with unscaled harmonic vibrations, each in one conformer. The entropy of modes under about 100 cm⁻¹ is damped by Grimme's formula. All the methods share these terms.", "rates": "Transition-state theory from the free reactants over each saddle, with Eckart's tunnelling. That is in series with their meeting, as hard spheres 5 Å across, and with the products' parting, by detailed balance with such a meeting (or for a single product, with its falling apart at kT/h). They're forward rates, in the limit of high pressure, with any complex in a steady state. An error of 10 kJ/mol changes one eightfold at 300 °C. The shared entropies' error can be tenfold too, and isn't in the spread."}, "known_errors": ["Against measurements on small molecules, ωB97M-V missed three of our five marks. Its reaction enthalpies are off by 7 kJ/mol on average (8%) in 27 cases with no transition metal, which passed, and by 20 (24%) in 14 with one, which missed. Its 16 rates of abstraction are off threefold on average, which passed. Its 12 other rates are off twentyfold, and their changes between like cases by 106%, which missed. The worst are its only two of transition metals: Ti(NMe2)4 with NH3 is ten million times too slow, for no known reason, and Fe(CO)4 with H2, which changes spin, 20,000 times too fast. Its 20 activation energies are off by 7 kJ/mol (42%), which missed. In that order CCSD(T), which lacks that Ti case, is off by 6%, 16%, elevenfold, eightfold and 21%. Four more cases have no calculated rate. Nearly all the rates are of silanes and germanes, and none is of Mo, W, Ru, Rh or Ir, nor of an exchange between centres, a silylation, an addition to an oxo or a transfer of O.", "In 47 random cases with a rate, most of them small, a separate search from other random starts gave one over ten times higher in 1 (2%), by 300,000 times, and over ten times lower in 2.", "DFT refines only the potential's lowest saddle for a stage, unless that fails. "], "molecules": {"SiH(N(CH3)2)3": {"spin": "singlet", "reacting_bonds": ["Si–H 1.49 Å, order 0.97"], "charges_e": ["Si +0.41"], "dipole_D": 1.03, "symmetry_number": 3}, "HCl": {"spin": "singlet", "reacting_bonds": ["H–Cl 1.28 Å, order 0.99"], "dipole_D": 1.26, "symmetry_number": 1}, "SiCl(N(CH3)2)3": {"spin": "singlet", "reacting_bonds": ["Si–Cl 2.09 Å, order 1.10"], "charges_e": ["Si +0.44"], "dipole_D": 2.37, "symmetry_number": 1}, "H2": {"spin": "singlet", "reacting_bonds": ["H–H 0.76 Å, order 1.00"], "dipole_D": 0.0, "symmetry_number": 2}}, "reaction_enthalpy_at_298_K_kJ_mol": {"ωB97M-V": -108.4, "PW6B95-D3(BJ)": -109.3, "PBE0-D3(BJ)": -105.9, "r²SCAN-D4": -112.2, "range": "6.3 kJ/mol, 6% of their mean size", "signs": "agree"}, "of_which_zero_point_kJ_mol": -7.6, "reaction_entropy_at_298_K_J_mol_K": -19.6, "ωB97M-V_reaction_free_energy_at_1_bar_kJ_mol": {"100 °C": -101.0, "200 °C": -99.1, "300 °C": -97.5, "400 °C": -96.0}, "paths": [{"whole_spin": "singlet", "tries": 224, "path": "The lowest found. A lower one may exist.", "stages": [{"imaginary_mode_cm-1": "482i", "enthalpy_over_the_free_reactants_at_298_K_kJ_mol": {"ωB97M-V": 107.8, "PW6B95-D3(BJ)": 100.3, "PBE0-D3(BJ)": 98.9, "r²SCAN-D4": 92.9, "range": "14.9 kJ/mol, 15% of their mean size", "signs": "agree"}, "of_which_zero_point_kJ_mol": 6.8, "entropy_at_298_K_J_mol_K": -146.7, "parting": ["Si–H 1.86 Å, order 0.29", "H–Cl 1.85 Å, order 0.19"], "forming": ["Si–Cl 2.77 Å, order 0.48", "H–H 0.83 Å, order 0.60"], "other_bonds_between_the_two": ["Si–H 1.94 Å, order 0.17"], "charge_on_the_first_reactants_atoms_e": 0.33, "structure_Å": "C 0.00 0.00 0.00; H 0.62 -0.70 0.59; H -0.96 -0.50 -0.21; H -0.22 0.88 0.64; N 0.67 0.39 -1.22; C 1.92 1.09 -0.97; H 2.63 0.44 -0.41; H 2.39 1.38 -1.92; H 1.75 2.00 -0.37; Si -0.01 0.29 -2.79; H -0.69 -1.24 -1.97; N 1.29 0.32 -3.87; C 1.12 0.87 -5.21; H 0.43 1.72 -5.19; H 0.72 0.11 -5.91; H 2.10 1.22 -5.58; C 2.26 -0.76 -3.81; H 2.34 -1.15 -2.79; H 3.25 -0.39 -4.12; H 1.96 -1.59 -4.48; N -1.31 1.35 -3.00; C -2.17 1.48 -4.17; H -1.87 0.78 -4.96; H -3.22 1.26 -3.91; H -2.12 2.52 -4.56; C -1.72 2.24 -1.92; H -1.74 3.29 -2.29; H -1.02 2.20 -1.08; H -2.73 1.99 -1.56; Cl -1.07 -1.54 -4.59; H -0.88 -1.44 -2.75"}], "lowest_complexes_found": [{"what": "the reactants' complex", "enthalpy_over_the_free_reactants_at_298_K_kJ_mol": {"ωB97M-V": -34.5, "PW6B95-D3(BJ)": -34.6, "PBE0-D3(BJ)": -42.9, "r²SCAN-D4": -45.9, "range": "11.4 kJ/mol, 29% of their mean size", "signs": "agree"}, "entropy_at_298_K_J_mol_K": -134.4, "parting": ["Si–H 1.49 Å, order 0.98", "H–Cl 1.37 Å, order 0.82"], "forming": ["Si–Cl 3.83 Å, order 0.04", "H–H 2.97 Å, order 0.00"], "other_bonds_between_the_two": ["N–H 1.60 Å, order 0.14"], "charge_on_the_first_reactants_atoms_e": 0.16}]}], "rates": {"°C": [100, 200, 300, 400], "log10_rate_constant_cm3_per_molecule_and_s": {"ωB97M-V": [-29.1, -25.7, -23.5, -21.8], "PW6B95-D3(BJ)": [-28.0, -24.9, -22.8, -21.3], "PBE0-D3(BJ)": [-27.8, -24.7, -22.6, -21.2], "r²SCAN-D4": [-27.0, -24.0, -22.1, -20.7], "range": [2.1, 1.7, 1.4, 1.1]}, "ωB97M-V_log10_chance_per_collision": [-19.7, -16.4, -14.2, -12.6], "ωB97M-V_limited_at_300_°C_by": "a saddle", "ωB97M-V_tunnelling_factor_at_the_highest_saddle": [1.2, 1.1, 1.1, 1.0]}, "run_times": ["search over shapes, conformers and spins, with the learned potential OrbMol-v2, 2 runs (29 atoms): 78 to 83 s each on 16 vCPUs (AMD EPYC, Intel Xeon).", "ωB97X-D3(BJ) relaxations and vibrations, and single points in four functionals, in PySCF, 2 runs (29 atoms): 1,733 to 3,225 s each on 16 vCPUs (AMD EPYC).", "search over shapes, conformers and spins, with the learned potential OrbMol-v2, 2 runs (2 atoms): 10 to 12 s each on 4 vCPUs (AMD EPYC, Intel Xeon).", "ωB97X-D3(BJ) relaxations and vibrations, and single points in four functionals, in PySCF, 2 runs (2 atoms): 8 s each on 4 vCPUs (AMD EPYC).", "search for a reaction's path, with the learned potential OrbMol-v2, 2 runs (31 atoms): 1,548 to 2,515 s each on 16 vCPUs (AMD EPYC).", "ωB97X-D3(BJ) saddle search and vibrations, and single points in four functionals, in PySCF (31 atoms): 2,364 s on 16 vCPUs (AMD EPYC).", "ωB97X-D3(BJ) relaxation of a complex, its vibrations, and single points in four functionals, in PySCF (31 atoms): 3,152 s on 16 vCPUs (AMD EPYC)."]}